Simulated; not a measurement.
{"series": "The ideal strength of WC-type crystals in biaxial tension in (0 0 0 1)", "what_changes": "the crystal", "about": "These values are gathered from the members' own records, and the series may have further members that aren't given here. A pair of members is compared in the methods that have both. The methods disagree on it if two put it in opposite orders, each by more than any stated margin, and it's otherwise too close to tell if one is within that margin. Signs are counted likewise. A percentage is null where the mean size is within the margin. Agreement between methods doesn't show that they're right.", "quantities": [{"quantity": "the peak stress, in GPa", "methods_and_checks": ["The ideal strength is the first peak of the true stress against the engineering strain, along a path that keeps the cell's periodicity and the symmetry that the load leaves. It is an upper bound for a crystal with no defects, and real ones usually fail far below it. Each functional followed its own path in VASP 6.6.1 (a patched build). Values of this sort haven't been checked against measurements."], "members": [{"member": "WC-type TaN", "note": "In r²SCAN the path becomes unstable at about 15.2% strain and 65.9 GPa, which is 95% of its highest stress, by a soft phonon at q = (0, 0.5, 0.5). Beyond that the crystal would leave this path. It may fail there, or turn into a less symmetric form that carries more, which wasn't followed.", "r2SCAN": 69.5, "PBEsol": 68.5, "RPBE": 60.7}, {"member": "WC-type WC", "note": "In r²SCAN the path becomes unstable at about 14.1% strain and 68.6 GPa, which is 95% of its highest stress, by a soft phonon at q = (0, 0, 0.5). Beyond that the crystal would leave this path. It may fail there, or turn into a less symmetric form that carries more, which wasn't followed.", "r2SCAN": 72.6, "PBEsol": 72.3, "RPBE": 65.7}], "agreement": {"margin": 0.2, "all methods": {"on_each_member's_sign": {"agree": 2, "disagree": 0}, "on_each_pair's_order": {"agree": 1, "disagree": 0}}, "PBEsol against r2SCAN": {"on_each_member's_sign": {"agree": 2, "disagree": 0}, "on_each_pair's_order": {"agree": 1, "disagree": 0}, "mean_difference": -0.65, "mean_absolute_difference_as_percent_of_the_mean_size": 0.9, "mean_absolute_difference_in_changes_between_members_as_percent_of_their_mean_size": 22.6}, "RPBE against r2SCAN": {"on_each_member's_sign": {"agree": 2, "disagree": 0}, "on_each_pair's_order": {"agree": 1, "disagree": 0}, "mean_difference": -7.85, "mean_absolute_difference_as_percent_of_the_mean_size": 11.0, "mean_absolute_difference_in_changes_between_members_as_percent_of_their_mean_size": 61.3}}}, {"quantity": "the strain at the peak, in per cent", "methods_and_checks": ["The ideal strength is the first peak of the true stress against the engineering strain, along a path that keeps the cell's periodicity and the symmetry that the load leaves. It is an upper bound for a crystal with no defects, and real ones usually fail far below it. Each functional followed its own path in VASP 6.6.1 (a patched build). Values of this sort haven't been checked against measurements."], "members": [{"member": "WC-type TaN", "note": "In r²SCAN the path becomes unstable at about 15.2% strain and 65.9 GPa, which is 95% of its highest stress, by a soft phonon at q = (0, 0.5, 0.5). Beyond that the crystal would leave this path. It may fail there, or turn into a less symmetric form that carries more, which wasn't followed.", "r2SCAN": 22.0, "PBEsol": 20.0, "RPBE": 20.0}, {"member": "WC-type WC", "note": "In r²SCAN the path becomes unstable at about 14.1% strain and 68.6 GPa, which is 95% of its highest stress, by a soft phonon at q = (0, 0, 0.5). Beyond that the crystal would leave this path. It may fail there, or turn into a less symmetric form that carries more, which wasn't followed.", "r2SCAN": 18.0, "PBEsol": 18.0, "RPBE": 18.0}], "agreement": {"margin": 2.0, "all methods": {"on_each_member's_sign": {"agree": 2, "disagree": 0}, "on_each_pair's_order": {"agree": 0, "disagree": 0, "too_close_to_tell": 1}}, "PBEsol against r2SCAN": {"on_each_member's_sign": {"agree": 2, "disagree": 0}, "on_each_pair's_order": {"agree": 0, "disagree": 0, "too_close_to_tell": 1}, "mean_difference": -1.0, "mean_absolute_difference_as_percent_of_the_mean_size": 5.0, "mean_absolute_difference_in_changes_between_members_as_percent_of_their_mean_size": 50.0}, "RPBE against r2SCAN": {"on_each_member's_sign": {"agree": 2, "disagree": 0}, "on_each_pair's_order": {"agree": 0, "disagree": 0, "too_close_to_tell": 1}, "mean_difference": -1.0, "mean_absolute_difference_as_percent_of_the_mean_size": 5.0, "mean_absolute_difference_in_changes_between_members_as_percent_of_their_mean_size": 50.0}}}]}